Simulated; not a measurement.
{"formula": "CaIr2GaAs", "space_group": "P4/nmm", "property": "orbital make-up of the electronic states", "method": {"name": "r²SCAN, with Löwdin's projections of the states", "program": "our DFT code", "known_error": "In our tests on 61 crystals, our DFT code and VASP agreed within 0.05 eV on a centre and 1 point on a share nine times in ten, but another choice of orbitals often changes a share by 10 to 60% of itself, and typically moves a centre by 0.1 eV, or by 0.3 for an early metal's d and 0.7 for a metal's p."}, "notes": ["Our DFT code projects the states on free atoms' orbitals, made orthogonal by Löwdin's method, and our own script averages over energy, so counts and shares are approximate.", "A shell's centre is the mean energy of the middle 80% of its filled states, over all its element's atoms, and its marks are the means around their 10% and 90% points. Its count includes its share of the bonds, so a formally empty shell has one too.", "Energies are from the Fermi level, and states are counted down to −12 eV, or −17 for Ga 4s, Ga 4p, As 4s and As 4p. A shell may have gaps between its marks, so its centre is a mean and needn't be a level. Weight in a distant band can pull a mark far out, and the centre too.", "Densities of states are of both spins, and are converged to about 5%, except beside narrow peaks and in dips. Those at the Fermi level are averaged over about 0.1 eV, so beside a steep edge they take in its tail.", "The rest of the states lies in shells that aren't named, such as most elements' outer s, or in no orbital, as between the atoms. Most metals' empty p shells aren't projected on, so their neighbours' counts and shares take in part of that weight.", "The empty d shell of Ca is projected on for the shares, and not for the counts.", "The d shell of Ca is wide enough to take in part of the neighbours' states, so its weight at the Fermi level can be too high.", "These states are calculated without spin–orbit coupling, which would split Ir 5d."], "values": {"filled_shells": {"Ir 5d": {"electrons_per_atom": 8.1, "centre_eV": -3.11, "lower_mark_eV": -5.8, "upper_mark_eV": -1.4}, "Ga 4s": {"electrons_per_atom": 1.2, "centre_eV": -7.07, "lower_mark_eV": -9.7, "upper_mark_eV": -2.5}, "Ga 4p": {"electrons_per_atom": 2.2, "centre_eV": -3.89, "lower_mark_eV": -8.0, "upper_mark_eV": -0.7}, "As 4s": {"electrons_per_atom": 1.6, "centre_eV": -12.86, "lower_mark_eV": -13.7, "upper_mark_eV": -7.0}, "As 4p": {"electrons_per_atom": 3.6, "centre_eV": -5.45, "lower_mark_eV": -7.3, "upper_mark_eV": -2.0}}, "states_at_the_fermi_level_per_eV_per_atom": 0.36, "mean_states_per_eV_per_atom_in_ranges_from_the_fermi_level": {"−1.5 to 0 eV": 0.38, "−0.3 to 0 eV": 0.36, "0 to 0.3 eV": 0.44, "0 to 1.5 eV": 0.51}, "shares_at_the_fermi_level_percent": {"Ir 5d": 40, "Ga 4p": 22, "Ca 3d": 13, "As 4p": 12, "Ga 4s": 2, "As 4s": 1, "the rest": 10}, "states_at_the_fermi_level_per_eV_per_atom_of_its_element": {"Ca 3d": 0.23, "Ir 5d": 0.35, "Ga 4s": 0.041, "Ga 4p": 0.38, "As 4s": 0.026, "As 4p": 0.21}}, "structure": {"origin_choice": 2, "cell": {"a": 4.084, "c": 10.655}, "sites": [["Ca", "2c", 0.25, 0.25, 0.2518], ["Ir", "2a", 0.75, 0.25, 0], ["Ir", "2c", 0.25, 0.25, 0.6401], ["Ga", "2b", 0.75, 0.25, 0.5], ["As", "2c", 0.25, 0.25, 0.8671]], "relaxed_in": "r²SCAN", "starting_structure": "a guess, made by putting other elements into another crystal's structure, and relaxing or resizing it with learned potentials"}, "ground_state": {"method": "r²SCAN", "program": "our DFT code", "energy_above_hull_meV_per_atom": 10, "magnetic_order": "none"}, "notes_on_the_results": {"notes": ["Within 1.5 eV of the Fermi level the density of states, per eV and atom and averaged over about 0.1 eV, is highest (0.68) at +1.05 eV. Within 1.5 eV of the Fermi level it is lowest (0.34) at the upper end of that range."]}, "run_times": {"this_property": ["Our DFT code, r²SCAN single point with density of states, 2 runs (10 atoms, 324 k-points, 1,792-point k-mesh for the density of states): 18 to 21 s each on 16 vCPUs (AMD EPYC).", "Of these, the runs added for the analysis of the shells (methods run: r²SCAN) used 4.8 vCPU-minutes.", "Of these, the runs added for the analysis of the Fermi level (methods run: r²SCAN) used 5.6 vCPU-minutes.", "A calculation may also rest on runs that weren't added for it."]}}